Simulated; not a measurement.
{"formula": "SrBiO(BO3)", "space_group": "P2_1/c", "property": "elastic stiffness", "method": {"name": "r²SCAN, from the stresses under strains of about 1% with the atoms relaxed, at 0 K", "program": "dft", "known_error": "In our tests of r²SCAN on semiconductors and insulators without moments, the bulk modulus was typically 6% from the measured one (167 crystals), and the shear modulus 4%, mostly too high (57)."}, "notes": ["The constants are the independent ones, in Voigt's notation, with x along a and y in the plane of a and b.", "The first three moduli are a polycrystal's, as Hill's means of Reuss's and Voigt's bounds, and they give the sound speeds and the Debye temperature. The hydrostatic bulk modulus is a single crystal's, in the limit of zero pressure. The minimum conductivity is Cahill's estimate of what vibrations alone would carry in the same solid fully disordered, at high temperature, and isn't the crystal's.", "An elastically stable crystal can still have unstable vibrations.", "The values leave out spin–orbit coupling.", "The remaining notes are on the crystal's structure and ground state.", "With spin–orbit coupling a gap in r²SCAN is usually too narrow, so it needn't be nearer the real one than the gap without."], "structure": {"cell": {"a": 7.743, "b": 6.599, "c": 11.046, "beta": 134.41}, "sites": [["Sr", "4e", 0.0371, 0.0314, 0.3213], ["Bi", "4e", 0.3077, 0.0168, 0.145], ["B", "4e", 0.4856, 0.2487, 0.4684], ["O", "4e", 0.0184, 0.6431, 0.5949], ["O", "4e", 0.2814, 0.2366, 0.7942], ["O", "4e", 0.2882, 0.7066, 0.4682], ["O", "4e", 0.4568, 0.1866, 0.5716]], "relaxed_in": "r²SCAN", "starting_structure": "a guess, made by putting other elements into another crystal's structure, and relaxing or resizing it with learned potentials"}, "values": {"bulk_modulus_GPa": 84.6, "shear_modulus_GPa": 35.4, "young_modulus_GPa": 93.3, "poisson_ratio": 0.32, "elastically_stable": true, "elastic_constants_GPa": {"C11": 118, "C12": 59.5, "C13": 67.5, "C22": 130, "C23": 62.6, "C33": 136, "C44": 33.0, "C55": 43.9, "C66": 37.7, "C15": 3.6, "C25": -4.4, "C35": 4.5, "C46": -1.4}, "density_g_per_cm3": 6.12, "hydrostatic_bulk_modulus_GPa": 84.4, "bulk_modulus_bounds_GPa": [84.4, 84.8], "shear_modulus_bounds_GPa": [35.0, 35.9], "universal_anisotropy_index": 0.13, "bulk_over_shear_modulus": 2.39, "young_moduli_along_x_y_z_GPa": [76.5, 90.3, 88.8], "linear_compressibilities_along_x_y_z_per_TPa": [4.59, 4.03, 3.23], "longitudinal_sound_speed_km_per_s": 4.64, "transverse_sound_speed_km_per_s": 2.41, "mean_sound_speed_km_per_s": 2.69, "debye_temperature_K": 330, "minimum_lattice_thermal_conductivity_W_per_m_K": 0.89}, "ground_state": {"method": "r²SCAN", "program": "dft", "energy_above_hull_meV_per_atom": 0, "magnetic_order": "none"}, "notes_on_the_results": {"notes": ["The remaining notes are on the crystal's structure and ground state.", "Without spin–orbit coupling, a wide gap in r²SCAN of an oxide of Bi is typically within about 10% of the measured edge of absorption."]}, "run_times": {"this_property": ["r²SCAN relaxation in a fixed cell for the elastic constants, 9 runs (28 atoms, 48 k-points): from 22 s (6 steps) to 40 s (7 steps) on 16 vCPUs (AMD EPYC), summing to 4.7 min."]}}